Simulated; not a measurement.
{"material": "I-42m Zr₃GeO₈(001) on P2₁2₁2₁ Rb₂Se₅(001)", "family": "junctions of semiconductors and insulators", "design": {"substrate": "Rb2Se5", "film": "Zr3GeO8", "fit": 1}, "method": "Our DFT code. r²SCAN+rVV10 with PAW at 480 eV and a dipole correction, on two stoichiometric slabs that meet at one interface, in vacuum. A metal's slab is about 12 Å thick, and another's about 18 to 22 Å, or less in the densest crystals. The learned potential PET-MAD, with D3, thins the strained film, relaxes each slab's far face, and searches the placings of a few stored endings. It moves a magnetic metal, and some other magnets, only as a whole, and those thin as a usual metal does. For up to three pairs of endings, DFT then relaxes up to 6 Å on each side of the interface, with the rest of the film rigid, and the same atoms of each slab alone. The values are those of the pair with the highest work of separation less the cost of its two cuts, which is the potential's less what the bare slabs gain in DFT. Band edges are the unstrained bulk crystals' in HSE06, plus spin–orbit shifts from r²SCAN in VASP where an element is as heavy as Cu (in a magnet, only with Se, Br, Te or I). They are lined up by the atoms' potentials in each slab's middle, and followed to the interface along any field there. Where a metal's carriers enter r²SCAN's own bands, they are read just behind the relaxed atoms. The crystals were relaxed once beforehand in VASP's r²SCAN+rVV10, and PET-MAD ranked their faces.", "check_against_measurements": {"summary": "The valence offsets were compared with published measurements on 103 pairs, whatever face was measured, and the conduction offsets on 40, many of them derived from measured gaps. They were 0.91 and 0.93 eV off (root mean square). Half of the valence offsets were within 0.38 eV, but 19 missed by over 1 eV, and the worst by 3.9 eV. Sorted afterwards, those with a face that is said to be made neutral by a partly filled plane, or with a warning of a field, did no better than predicting no change, and those with a gap of over 6 eV were about 1.2 eV off. The work and the dipole are unchecked. About a fifth of the library was added after this comparison: most of its magnets, ordered alloys and semimetals, every crystal of over 24 atoms, and those with Pr, Nd or a noble gas.", "properties": {"valence offset": {"bar": "missed, with a mean error in a change of 0.92 eV, against a bar of 0.35 and 1.76 for predicting no change", "least_change_taken_as_resolved": "0.95 eV"}, "conduction offset": {"bar": "missed, with a mean error in a change of 0.70 eV, against a bar of 0.35 and 1.42 for predicting no change", "least_change_taken_as_resolved": "0.95 eV"}}}, "known_limit": "Our DFT code often warns that a k-mesh, which is shifted off Γ, lacks the crystal's symmetry. For 107 bulk crystals with that warning, the HSE06 gaps were within 0.1 eV of VASP's. Its effect on the slabs is untested.", "no_result": "The band edges of bulk Rb₂Se₅ couldn't be calculated, so no DFT was run on the interface. The electrons did not reach self-consistency.", "run_times": ["r²SCAN+rVV10 potentials and edges of a bulk crystal in our DFT code, 2 runs (12 to 28 atoms): 9 to 22 s each on 16 vCPUs (AMD EPYC, Intel Xeon).", "HSE06 band edges of a bulk crystal in our DFT code (28 atoms): 33 s on 60 vCPUs (AMD EPYC).", "HSE06 band edges of a bulk crystal in our DFT code (12 atoms): 13 s on 16 vCPUs (AMD EPYC).", "structure search with the learned potential PET-MAD and D3 (138 atoms): 318 s on 16 vCPUs (Intel Xeon)."]}